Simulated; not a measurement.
{"formula": "La2Ni2Zn", "space_group": "Cmmm", "property": "Bader charges", "method": {"name": "r²SCAN, with Bader's analysis of the density", "program": "our DFT code", "known_error": "In our tests on over 100 crystals, our DFT code's and VASP's mean charges of an element differed by 0.01 e in the median, and by about 0.3 e at most, in perchlorates, where our DFT code's match a calculation with all the electrons."}, "notes": ["A Bader charge is not an oxidation state: in a salt it's usually smaller, and in an alloy it also counts how the atoms share the space.", "Our own script averages the atoms' charges, and gives any maximum of the density on a bond between two like atoms of a non-metal or metalloid to those atoms.", "Electrons between the atoms, as in an electride, count as an atom's unless the density has a maximum there."], "values": {"mean_charges_e": {"La": 1.24, "Ni": -0.85, "Zn": -0.78}, "mean_basin_volumes_Å3": {"La": 23.0, "Ni": 18.1, "Zn": 24.8}}, "structure": {"cell": {"a": 3.995, "b": 13.82, "c": 3.876}, "sites": [["La", "4i", 0, 0.1309, 0], ["Ni", "4j", 0, 0.3034, 0.5], ["Zn", "2c", 0.5, 0, 0.5]], "relaxed_in": "r²SCAN", "starting_structure": "a guess, made by putting other elements into another crystal's structure, and relaxing or resizing it with learned potentials"}, "ground_state": {"method": "r²SCAN", "program": "our DFT code", "energy_above_hull_meV_per_atom": 7, "magnetic_order": "none"}, "run_times": {"this_property": ["Our DFT code, r²SCAN single point with Bader charges (5 atoms, 880 k-points): 35 s on 4 vCPUs (Intel Xeon)."]}}